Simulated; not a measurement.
{"material": "amorphous Ge₃₇Se₄₄.₁Te₁₈.₉", "family": "chalcogenide glasses", "design": {"Ge": 37, "As": 0, "Sb": 0, "Si": 0, "Ga": 0, "chalcogens": {"Se": 70, "Te": 30}}, "nominal_atomic_percent": {"Ge": 37, "Se": 44.1, "Te": 18.9}, "method": "One small cell of this glass, which a learned potential quenched from the melt. r²SCAN-D3 in the DFT code relaxed the atoms without spin, in a cell whose volume the potential had set, and HSE06 was run on the result. A gap lies between a cell's highest filled and lowest empty levels at Γ. The gap without tail states leaves about four orbitals per hundred atoms out of each band. The formation energy is from the elements' crystals, with no correction. The quench is many orders of magnitude faster than any real melt's, and the glass has no hydrogen or pores, so a deposited film may be denser or lighter. This composition may crystallise or unmix when it is really melted. In tests r²SCAN-D3 lowered the potential's resting cells by 20 to 75 meV/atom, so the potential's structures are approximate.", "check_against_measurements": "None of these values has been checked against measurements.", "atoms_in_the_cell": {"Ge": 30, "Se": 35, "Te": 15}, "shows_crystalline_order": false, "formation_energy_ev_per_atom": -0.118, "r2scan_gap_ev": 0.986, "r2scan_gap_without_tail_states_ev": 1.358, "hse06_gap_ev": 1.419, "hse06_gap_without_tail_states_ev": 1.798, "relaxation": {"converged": true, "steps": 17, "energy_change_ev": -1.819, "largest_force_left_ev_per_angstrom": 0.06}, "structure_from_the_learned_potential": {"cubic_cell_side_angstrom": 13.577, "positions_angstrom": {"Ge": [[13.168, 13.242, 1.297], [4.573, 2.737, 0.057], [1.025, 1.694, 0.942], [6.615, 2.736, 6.541], [1.796, 11.616, 4.055], [7.17, 4.399, 4.744], [7.062, 5.681, 0.982], [7.591, 10.56, 4.858], [4.271, 6.429, 3.716], [5.14, 9.288, 12.044], [4.458, 9.353, 5.925], [9.882, 5.897, 3.552], [6.849, 1.439, 10.884], [12.664, 4.144, 12.523], [12.574, 3.522, 9.042], [3.562, 9.19, 1.678], [10.511, 11.54, 3.11], [10.944, 10.576, 13.194], [2.968, 13.496, 5.892], [3.249, 12.441, 13.263], [8.501, 1.781, 7.923], [8.263, 9.925, 10.806], [7.819, 13.022, 4.63], [0.781, 9.413, 6.831], [1.633, 5.097, 1.291], [12.031, 6.607, 6.546], [9.818, 2.168, 11.604], [2.714, 2.619, 7.885], [11.373, 9.566, 9.142], [8.024, 8.587, 3.135]], "Se": [[1.358, 3.929, 9.31], [10.38, 7.784, 7.844], [2.932, 10.181, 7.557], [10.762, 3.15, 13.574], [4.316, 6.991, 5.999], [6.937, 0.171, 8.875], [11.417, 9.753, 1.801], [11.971, 6.884, 4.144], [11.769, 5.166, 10.546], [10.021, 10.378, 5.154], [8.126, 6.766, 4.999], [8.568, 10.369, 13.128], [6.565, 9.93, 6.899], [5.765, 7.724, 2.299], [6.035, 10.646, 10.321], [5.166, 10.783, 0.406], [3.616, 4.935, 13.499], [4.156, 10.572, 3.837], [4.54, 1.621, 11.499], [8.386, 0.356, 12.33], [12.225, 13.181, 3.501], [2.011, 6.728, 3.027], [0.452, 9.614, 4.512], [0.456, 3.398, 2.485], [8.073, 3.499, 10.562], [0.606, 7.109, 7.435], [5.057, 4.219, 3.528], [8.591, 12.769, 2.348], [11.645, 12.87, 13.063], [13.509, 6.117, 13.553], [0.802, 2.467, 12.265], [9.649, 11.196, 9.376], [9.324, 6.696, 1.322], [3.367, 1.329, 1.594], [12.943, 10.927, 7.994]], "Te": [[2.922, 0.148, 8.56], [9.799, 0.382, 6.045], [1.307, 11.227, 1.272], [2.64, 8.641, 11.734], [6.273, 6.826, 12.073], [11.612, 4.01, 6.681], [1.845, 2.28, 5.496], [2.218, 11.221, 11.02], [12.176, 8.941, 11.547], [8.372, 7.371, 10.346], [7.063, 2.911, 0.763], [11.541, 1.257, 9.828], [4.954, 3.917, 8.125], [5.575, 0.844, 4.932], [9.326, 3.374, 3.606]]}}, "structure_relaxed_by_dft": {"cubic_cell_side_angstrom": 13.577, "positions_angstrom": {"Ge": [[13.149, 13.049, 1.126], [4.674, 2.399, 0.357], [1.013, 1.516, 0.907], [6.508, 2.239, 7.005], [1.745, 11.865, 3.851], [7.341, 4.721, 5.349], [6.871, 5.0, 1.145], [7.554, 10.506, 4.66], [4.457, 6.449, 3.712], [4.903, 9.29, 11.838], [4.495, 9.607, 5.875], [9.865, 5.893, 3.543], [6.991, 1.609, 10.965], [12.884, 4.089, 12.689], [12.745, 3.698, 9.143], [3.597, 9.371, 1.828], [10.392, 11.631, 2.982], [10.879, 10.548, 12.987], [2.839, 13.414, 6.163], [2.844, 12.313, 13.013], [8.888, 2.056, 7.851], [8.079, 9.978, 10.596], [7.716, 12.974, 4.633], [0.791, 9.538, 6.742], [1.705, 4.851, 1.618], [12.049, 6.641, 6.458], [10.013, 2.243, 11.613], [2.72, 2.628, 8.018], [11.311, 9.615, 9.007], [7.917, 8.648, 2.746]], "Se": [[1.48, 4.15, 9.384], [10.353, 7.941, 7.571], [2.938, 10.198, 7.575], [11.037, 2.928, 0.091], [4.556, 7.228, 5.926], [6.936, 0.499, 8.83], [11.118, 9.776, 1.644], [12.003, 6.854, 4.059], [11.939, 5.187, 10.793], [10.029, 10.387, 4.959], [8.221, 7.14, 4.827], [8.515, 10.42, 12.892], [6.536, 10.282, 6.849], [5.536, 7.781, 2.014], [5.853, 10.839, 10.295], [4.845, 10.846, 0.177], [3.692, 4.635, 0.278], [4.223, 10.889, 3.803], [4.703, 1.619, 11.658], [8.684, 0.316, 12.042], [12.16, 13.245, 3.274], [2.104, 6.276, 3.468], [0.56, 9.784, 4.435], [0.271, 3.129, 2.468], [8.21, 3.675, 10.891], [0.606, 7.229, 7.301], [5.685, 4.438, 3.415], [8.525, 12.933, 2.284], [11.719, 12.808, 12.803], [0.152, 6.01, 0.234], [1.044, 2.448, 12.29], [9.524, 11.187, 9.14], [9.14, 6.24, 1.326], [3.248, 1.07, 1.742], [12.904, 11.012, 7.93]], "Te": [[2.845, 0.188, 8.828], [9.705, 0.23, 6.149], [1.1, 10.951, 1.13], [2.506, 8.46, 11.49], [6.358, 7.153, 12.241], [11.622, 4.091, 6.852], [2.015, 2.331, 5.58], [1.854, 11.034, 10.847], [11.962, 8.758, 11.411], [7.971, 7.443, 10.041], [7.06, 2.265, 1.29], [11.698, 1.368, 9.779], [4.947, 3.99, 8.078], [5.468, 0.832, 4.993], [9.48, 3.452, 4.176]]}}, "run_times": ["a learned potential's quench at 0.5 K/ps in LAMMPS, 4 melts to a run, 4 runs (399 to 401 atoms): 4,554 to 7,206 s each on 4 vCPUs (AMD EPYC, Intel Xeon).", "a learned potential's quench of 6 small cells in LAMMPS (79 atoms): 229 s on 4 vCPUs (AMD EPYC).", "r²SCAN-D3 relaxation, 6 runs (79 to 80 atoms): 132 to 393 s each on 16 vCPUs (AMD EPYC).", "r²SCAN-D3 single point, 6 runs (79 to 80 atoms): 10 to 17 s each on 16 vCPUs (AMD EPYC, Intel Xeon).", "HSE06 single point, 6 runs (79 to 80 atoms): 30 to 57 s each on 16 vCPUs (AMD EPYC, Intel Xeon)."]}